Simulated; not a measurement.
{"formula": "CaLa2Ni9", "space_group": "R3m", "property": "plasma frequency and Fermi velocity", "method": {"name": "r²SCAN", "program": "The DFT code and BoltzTraP2 26.3.1", "known_error": "In our tests on 28 metals, its plasma frequencies missed the measured ones by 13% in the median and were mostly too high, most of all in the magnets Fe and FeSn, at 1.7 and 2.6 times the measured."}, "notes": ["BoltzTraP2 interpolated the bands from 396 irreducible k-points. The sums over the Fermi surface are at 300 K, without spin–orbit coupling. The plasma frequency is Drude's, unscreened. All electrons are taken to have one mean free path λ, which isn't calculated. Correlations that make electrons heavier are left out.", "These are the figures of the magnetic order that is given, and can change much with that order."], "caution": "The crystal's structure or ground state is in some doubt; see the notes after the results.", "structure": {"cell": {"a": 5.01, "c": 24.444}, "sites": [["Ca", "3a", 0, 0, 0], ["La", "3a", 0, 0, 0.1378], ["La", "3a", 0, 0, 0.2796], ["Ni", "3a", 0, 0, 0.4723], ["Ni", "3a", 0, 0, 0.6407], ["Ni", "3a", 0, 0, 0.8073], ["Ni", "9b", 0.1663, 0.8337, 0.5538], ["Ni", "9b", 0.1675, 0.8325, 0.3925]], "relaxed_in": "r²SCAN", "starting_structure": "a guess, made by putting other elements into another crystal's structure, and relaxing or resizing it with learned potentials"}, "values": {"plasma_frequency_eV": 2.41, "rms_fermi_velocity_1e5_m_per_s": 2.31, "resistivity_times_mean_free_path_1e-16_ohm_m2": 20.8, "lowest_plasma_frequency_eV": 2.12, "highest_plasma_frequency_eV": 2.55, "resistivity_times_mean_free_path_along_best_axis_1e-16_ohm_m2": 19.1, "resistivity_times_mean_free_path_along_worst_axis_1e-16_ohm_m2": 25.5, "spin_polarisation_of_current_percent": 2}, "ground_state": {"method": "r²SCAN", "program": "dft", "energy_above_hull_meV_per_atom": 4, "magnetic_order": "ferromagnetic", "kind_of_order_is_decided_in_this_method": false}, "notes_on_the_results": {"notes": ["The plasma frequency is 2.55 eV in the ab plane and 2.12 along c, with a root mean square of 2.41.", "The resistivity times λ is 19.1 × 10⁻¹⁶ Ω m² in the ab plane and 25.5 along c, with a harmonic mean of 20.8.", "The mean plasma frequency is 1.72 eV for the majority spin and 1.69 eV for the minority spin, which add in squares. In these sums the two spins have 0.20 and 0.41 states per eV and atom, with root-mean-square velocities of 2.87 and 1.98 × 10⁵ m/s. With one relaxation time, the current's spin polarisation is 2%, in favour of the majority spin.", "The remaining notes are on the crystal's structure and ground state.", "Learned potentials relaxed some other structures of this formula and put them higher, and DFT didn't calculate them, so one may still be lower.", "The magnetic order is undecided, since the lowest states are too close to rank with confidence. DFT often gives a metal weak moments that the real one lacks, so this one's may not be real."]}, "run_times": {"this_property": ["r²SCAN single point with band energies, 5 runs (12 atoms, 512 k-points, spin-polarised): from 34 s (bands at 58 k-points) to 83 s (bands at 320 k-points) on 16 vCPUs (AMD EPYC), summing to 5.3 min.", "BoltzTraP2, band interpolation and Boltzmann transport, 3 runs (12 atoms, 19 bands): from 5 s (58 irreducible k-points) to 8 s (396 irreducible k-points) on 4 vCPUs (AMD EPYC), summing to 18 s.", "Together these used 86 vCPU-minutes."]}}